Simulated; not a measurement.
{"subject": "The ideal tensile strength of the Σ5 (210)[001] symmetric tilt boundary of Cu (fcc), with Bi in place of Cu", "series": ["Tensile strength of the Σ5 (210)[001] symmetric tilt boundary of Cu (fcc) with guests, at 7.0 atoms per nm²", "Tensile strength of grain boundaries of Cu (fcc) with Bi"], "method": "Plane-wave PAW DFT in VASP 6.6.1 (our patched build, which its runs name), at 0 K, without vibrations or spin–orbit coupling. A periodic bicrystal is stretched along its boundaries' normal, with its width held at the bulk's and no shear strain, and its atoms are relaxed at each step. The strength is the highest normal stress on that path. r²SCAN, PBEsol and RPBE each have a path of their own, on their own lattice and with their own random shaking. The cell is too small for a crack or a dislocation to start locally, so this is an ideal strength, far above a real one. The cell has 30 sites, is 3.6 Å across at its narrowest, and has two equivalent boundaries about 12 Å apart. Their starting form was proposed by a search on potentials, relaxed by DFT in our DFT code, and scaled to VASP's lattice. Strains count from that clean cell's height. Each boundary has one Bi atom for every 0.14 nm², started at the site that was lowest for it in a wider cell, though another may be lower at this coverage. Whether so much would gather there isn't tested. A large guest's path starts compressed, and that of a small one on a site may start stretched. The clean boundary is pulled in the same cell, which may be wider than its smallest repeat, and so weaker. The steps are of 3% strain, until the stress has fallen by a fifth, or for three steps after its highest. Two more, of 1.5% and 0.75%, then start from the highest point so far. Each step's start is shaken by 0.02 Å, and relaxed without symmetry, by an optimiser of ours, to 0.008 eV/Å, or until its stress is 30% under the highest. So a stress that is marked as not fully relaxed shows only where we stopped, and might have fallen to nothing. No test for saddles follows, and the highest point usually lies slightly past an instability. The datasets are Bi_d and Cu, the cutoff is 450 eV, and the Gaussian smearing is 0.15 eV. The bicrystal's mesh is 9×7×1. Stresses are corrected for the basis's own (Pulay) stress, which was found from the bulk's energies, and is +0.9 GPa in r²SCAN. The k-points that are listed for the lattice's runs are counted before the crystal's symmetry reduced them. The paths have no spin.", "known_errors": "In our tests, other shaking and a finer k-mesh changed 15 strengths of six boundaries by a median 2%, but one by over 10% (Cu with Bi), and moved Cu's stresses before the peak by up to 9% of its strength, and Al's by about 5%. Merely rerunning an Ir boundary that rearranges changed its strength by up to 12%. Doubling the cell's narrow side lowered the strength of Mo's Σ5 (310) by 11%, and made the Σ3 (111) of Mo and W give way sooner too, but didn't change that of NiAl's Σ5 (310). A second code, our DFT code, with the unstretched cell's height and shear relaxed, gave seven r²SCAN strengths from 5% lower to 0.5% higher. ", "lab_check": "This sort passed its lab check, of the sign of a guest's effect in metals, but with no margin. By the median of two or three boundaries, r²SCAN had the right sign for 36 of 37 pairs of guest and metal that mechanical tests find embrittled, and for 4 of 6 that they find strengthened. Three of those six changes are within 2% of zero, and it wrongly has Th weaken Ir by about 30%. Two more pairs had too few values. Most of the measurements are loose, and the strengths' sizes are unchecked.", "the_clean_boundary": {"strain_percent_and_stress_GPa": {"r²SCAN": [[0.0, 0.1], [3.0, 5.1], [6.0, 9.4], [9.0, 12.8], [12.0, 15.6], [15.0, 17.8], [16.5, 18.8], [17.25, 19.2], [18.0, 10.7, "not fully relaxed"]], "PBEsol": [[0.0, 0.2], [3.0, 5.4], [6.0, 9.8], [9.0, 13.3], [12.0, 16.2], [15.0, 18.5], [18.0, 20.2], [21.0, 21.4], [21.75, 14.6, "not fully relaxed"], [22.5, 15.1, "not fully relaxed"], [24.0, 14.5, "not fully relaxed"]], "RPBE": [[0.0, -0.2], [3.0, 3.8], [6.0, 7.1], [9.0, 9.7], [12.0, 11.7], [15.0, 13.4], [18.0, 14.8], [18.75, 9.6, "not fully relaxed"], [19.5, 9.9, "not fully relaxed"], [21.0, 9.8, "not fully relaxed"]]}, "strength_GPa": {"r²SCAN": 19.2, "PBEsol": 21.4, "RPBE": 14.8}, "r²SCAN_at_the_highest_stress": {"mean_sideways_stress_GPa": 13.2, "shear_stress_on_the_plane_GPa": 0.0}, "r²SCAN_structures": {"most_stretched_bond": {"atoms": "Cu–Cu", "length_A": {"at_0_percent": 2.66, "at_the_highest_stress": 3.28}, "its_nearer_atom_from_a_boundary_A": 0.0}, "roomiest_hole": {"at_0_percent": {"radius_to_the_nearest_nucleus_A": 2.0, "that_atom's_first_distance_from_a_boundary_A": 2}, "at_the_highest_stress": {"radius_to_the_nearest_nucleus_A": 2.3, "that_atom's_first_distance_from_a_boundary_A": 0}, "at_18_percent_not_fully_relaxed": {"radius_to_the_nearest_nucleus_A": 2.9, "that_atom's_first_distance_from_a_boundary_A": 2}}, "largest_sideways_slip_between_neighbours_A": {"at_the_highest_stress": 0.1, "at_18_percent_not_fully_relaxed": 0.7}}}, "the_boundary_with_Bi": {"strain_percent_and_stress_GPa": {"r²SCAN": [[0.0, -15.4], [3.0, -8.2], [6.0, -2.2], [9.0, 2.2], [12.0, 5.4], [15.0, 7.8], [18.0, 9.8], [19.5, 10.6], [20.25, 7.3, "not fully relaxed"], [21.0, 6.8, "not fully relaxed"]], "RPBE": [[0.0, -11.8], [3.0, -6.2], [6.0, -1.6], [9.0, 1.8], [12.0, 4.3], [15.0, 6.2], [18.0, 7.9], [19.5, 8.5], [20.25, 6.0, "not fully relaxed"], [21.0, 4.8, "not fully relaxed"]]}, "strength_GPa": {"r²SCAN": 10.6, "RPBE": 8.5}, "r²SCAN_at_the_highest_stress": {"mean_sideways_stress_GPa": 6.9, "shear_stress_on_the_plane_GPa": 0.0}, "r²SCAN_structures": {"most_stretched_bond": {"atoms": "Cu–Cu", "length_A": {"at_0_percent": 2.55, "at_the_highest_stress": 3.79}, "its_nearer_atom_from_a_boundary_A": 1.3}, "roomiest_hole": {"at_0_percent": {"radius_to_the_nearest_nucleus_A": 2.2, "that_atom's_first_distance_from_a_boundary_A": 2}, "at_the_highest_stress": {"radius_to_the_nearest_nucleus_A": 2.4, "that_atom's_first_distance_from_a_boundary_A": 0}, "at_21_percent_not_fully_relaxed": {"radius_to_the_nearest_nucleus_A": 2.7, "that_atom's_first_distance_from_a_boundary_A": 2}}, "largest_sideways_slip_between_neighbours_A": {"at_the_highest_stress": 0.2, "at_21_percent_not_fully_relaxed": 0.6}}}, "result": {"strength_GPa": {"r²SCAN": 10.6, "RPBE": 8.5}, "change_from_the_clean_boundary_percent": {"r²SCAN": -44.7, "PBEsol": -42.9, "RPBE": -42.5}}, "structure": {"about": "The bicrystal at its highest stress, relaxed in r²SCAN, in Cartesian Å. Its boundaries began near 0.5 and 0.0 of its height.", "cell": [[3.583, 0.0, 0.0], [-1.791, 4.006, 0.0], [0.0, 0.0, 29.558]], "atoms": ["Cu 0.91 2.30 1.89", "Cu 2.70 0.70 2.75", "Cu -0.88 3.12 3.57", "Cu 0.91 1.54 4.41", "Cu 0.91 3.95 5.27", "Cu -0.88 2.38 6.12", "Cu 0.91 0.79 6.95", "Cu 0.91 3.21 7.82", "Cu 2.70 1.62 8.65", "Cu 0.91 0.04 9.50", "Cu 0.91 2.46 10.36", "Cu 2.70 0.88 11.20", "Cu -0.89 3.30 12.02", "Cu 0.90 1.70 12.88", "Cu 0.89 1.70 16.67", "Cu -0.90 3.30 17.53", "Cu 2.68 0.88 18.35", "Cu 0.89 2.46 19.19", "Cu 0.89 0.04 20.05", "Cu 2.68 1.62 20.90", "Cu 0.89 3.21 21.73", "Cu 0.89 0.79 22.60", "Cu -0.90 2.38 23.43", "Cu 0.89 3.96 24.28", "Cu 0.89 1.54 25.14", "Cu -0.90 3.12 25.98", "Cu 2.68 0.70 26.79", "Cu 0.90 2.30 27.66", "Bi 2.68 0.13 14.78", "Bi -0.87 3.87 0.03"]}, "run_times": ["r²SCAN stresses of the perfect crystal, for its lattice, in VASP (1 atoms): 138 s on 16 vCPUs (AMD EPYC).", "PBEsol stresses of the perfect crystal, for its lattice, in VASP (1 atoms): 50 s on 16 vCPUs (AMD EPYC).", "RPBE stresses of the perfect crystal, for its lattice, in VASP (1 atoms): 86 s on 16 vCPUs (AMD EPYC).", "r²SCAN relaxation in VASP, 19 runs (30 atoms): 820 to 6,098 s each on 32 vCPUs (AMD EPYC, Intel Xeon).", "PBEsol relaxation in VASP, 22 runs (30 atoms): 342 to 2,139 s each on 32 vCPUs (AMD EPYC, Intel Xeon).", "RPBE relaxation in VASP, 20 runs (30 atoms): 353 to 2,627 s each on 32 vCPUs (AMD EPYC, Intel Xeon)."]}